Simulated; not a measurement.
{"series": "Ti in silicides, between the sites", "what_changes": "the host", "about": "These values are gathered from the members' own records, and the series may have further members that aren't given here. A pair of members is compared in the methods that have both. The methods disagree on it if two put it in opposite orders, each by more than any stated margin, and it's otherwise too close to tell if one is within that margin. Signs are counted likewise. A percentage is null where the mean size is within the margin. Agreement between methods doesn't show that they're right.", "quantities": [{"quantity": "the solution energy from the guest's element, in eV", "methods_and_checks": [{"for": ["VSi₂", "CoSi"], "about": "The other methods are single points. These solution energies haven't been checked against measurements."}, {"for": ["CoSi₂", "NiSi", "NiSi₂", "Ni₂Si", "Ni₃Si", "ZrSi₂", "NbSi₂", "MoSi₂", "Mo₃Si", "CsCl-type RuSi", "RhSi", "Pd₂Si", "TaSi₂", "WSi₂", "IrSi"], "about": "Calculated in the DFT code at 0 K, at r²SCAN's structures, which began from a learned potential's search. The other methods are single points. These solution energies haven't been checked against measurements."}], "members": [{"member": "VSi₂"}, {"member": "CoSi"}, {"member": "CoSi₂", "r²SCAN": -1.18, "PBEsol": -1.19, "RPBE": -1.05, "optB86b-vdW": -1.08}, {"member": "NiSi", "note": "In its lowest form the guest has taken a host atom's site, and pushed that atom out.", "r²SCAN": 1.81, "PBEsol": 1.81, "RPBE": 1.61, "optB86b-vdW": 1.66}, {"member": "NiSi₂", "r²SCAN": -0.41, "PBEsol": -0.72, "RPBE": -0.54, "optB86b-vdW": -0.65}, {"member": "Ni₂Si", "note": "In its lowest form the guest has taken a host atom's site, and pushed that atom out.", "r²SCAN": 2.88, "PBEsol": 3.07, "RPBE": 2.49, "optB86b-vdW": 2.67}, {"member": "Ni₃Si", "note": "In its lowest form the guest has taken a host atom's site, and pushed that atom out.", "r²SCAN": 3.19, "PBEsol": 3.17, "RPBE": 2.63, "optB86b-vdW": 2.75}, {"member": "ZrSi₂", "r²SCAN": 1.58, "PBEsol": 1.78, "RPBE": 1.64, "optB86b-vdW": 1.65}, {"member": "NbSi₂", "r²SCAN": 3.75, "PBEsol": 3.87, "RPBE": 3.76, "optB86b-vdW": 3.68}, {"member": "MoSi₂", "note": "Its own record lists a doubt.", "r²SCAN": 5.79, "PBEsol": 5.78, "RPBE": 5.53, "optB86b-vdW": 5.41}, {"member": "Mo₃Si", "note": "In its lowest form the guest has taken a host atom's site, and pushed that atom out.", "r²SCAN": 6.65, "PBEsol": 6.57, "RPBE": 6.06, "optB86b-vdW": 6.19}, {"member": "CsCl-type RuSi", "note": "In its lowest form the guest has taken a host atom's site, and pushed that atom out.", "r²SCAN": 5.51, "PBEsol": 5.67, "RPBE": 5.11, "optB86b-vdW": 5.13}, {"member": "RhSi", "r²SCAN": 2.47, "PBEsol": 2.85, "RPBE": 2.46, "optB86b-vdW": 2.52}, {"member": "Pd₂Si", "r²SCAN": 0.05, "PBEsol": 0.22, "RPBE": 0.05, "optB86b-vdW": 0.11}, {"member": "TaSi₂", "r²SCAN": 4.57, "PBEsol": 4.58, "RPBE": 4.45, "optB86b-vdW": 4.37}, {"member": "WSi₂", "note": "Its own record lists a doubt.", "r²SCAN": 6.62, "PBEsol": 6.58, "RPBE": 6.31, "optB86b-vdW": 6.19}, {"member": "IrSi", "note": "In its lowest form the guest has taken a host atom's site, and pushed that atom out.", "r²SCAN": 0.99, "PBEsol": 1.3, "RPBE": 0.92, "optB86b-vdW": 0.94}]}, {"quantity": "the migration barrier as an interstitial, along the easiest direction, in eV", "methods_and_checks": [{"for": ["VSi₂", "CoSi"], "about": "The other methods are single points. Interstitials' barriers in compounds haven't been checked against measurements."}, {"for": ["CoSi₂", "NiSi", "NiSi₂", "Ni₂Si", "Ni₃Si", "ZrSi₂", "NbSi₂", "MoSi₂", "Mo₃Si", "CsCl-type RuSi", "RhSi", "Pd₂Si", "TaSi₂", "WSi₂", "IrSi"], "about": "Calculated in the DFT code at 0 K, at r²SCAN's structures, which began from a learned potential's search. The other methods are single points. Interstitials' barriers in compounds haven't been checked against measurements."}], "members": [{"member": "VSi₂"}, {"member": "CoSi"}, {"member": "CoSi₂", "r²SCAN": 3.24, "PBEsol": 3.11, "RPBE": 2.94, "optB86b-vdW": 3.06}, {"member": "NiSi", "note": "In its lowest form the guest has taken a host atom's site, and pushed that atom out.", "r²SCAN": 2.29, "PBEsol": 2.25, "RPBE": 2.17, "optB86b-vdW": 2.35}, {"member": "NiSi₂", "note": "Its own record lists a doubt.", "r²SCAN": 4.97, "PBEsol": 4.85, "RPBE": 4.33, "optB86b-vdW": 4.57}, {"member": "Ni₂Si", "note": "In its lowest form the guest has taken a host atom's site, and pushed that atom out. Its own record lists a doubt.", "r²SCAN": 1.45, "PBEsol": 1.32, "RPBE": 1.35, "optB86b-vdW": 1.33}, {"member": "Ni₃Si", "note": "In its lowest form the guest has taken a host atom's site, and pushed that atom out.", "r²SCAN": 1.52, "PBEsol": 1.46, "RPBE": 1.34, "optB86b-vdW": 1.34}, {"member": "ZrSi₂", "r²SCAN": 1.91, "PBEsol": 1.75, "RPBE": 1.8, "optB86b-vdW": 1.9}, {"member": "NbSi₂", "r²SCAN": 0.56, "PBEsol": 0.49, "RPBE": 0.47, "optB86b-vdW": 0.5}, {"member": "MoSi₂", "note": "Its own record lists a doubt.", "r²SCAN": 1.23, "PBEsol": 1.1, "RPBE": 1.14, "optB86b-vdW": 1.11}, {"member": "Mo₃Si", "note": "In its lowest form the guest has taken a host atom's site, and pushed that atom out.", "r²SCAN": 1.0, "PBEsol": 0.9, "RPBE": 1.16, "optB86b-vdW": 0.98}, {"member": "CsCl-type RuSi", "note": "In its lowest form the guest has taken a host atom's site, and pushed that atom out.", "r²SCAN": 2.39, "PBEsol": 2.13, "RPBE": 2.07, "optB86b-vdW": 2.05}, {"member": "RhSi", "r²SCAN": 0.58, "PBEsol": 0.39, "RPBE": 0.4, "optB86b-vdW": 0.37}, {"member": "Pd₂Si", "r²SCAN": 2.45, "PBEsol": 2.6, "RPBE": 2.19, "optB86b-vdW": 2.45}, {"member": "TaSi₂", "r²SCAN": 0.61, "PBEsol": 0.53, "RPBE": 0.51, "optB86b-vdW": 0.54}, {"member": "WSi₂", "note": "Its own record lists a doubt.", "r²SCAN": 1.15, "PBEsol": 0.99, "RPBE": 1.05, "optB86b-vdW": 1.02}, {"member": "IrSi", "note": "In its lowest form the guest has taken a host atom's site, and pushed that atom out.", "r²SCAN": 1.31, "PBEsol": 1.18, "RPBE": 1.26, "optB86b-vdW": 1.18}]}]}